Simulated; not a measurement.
{"material": "Fm-3m Rb₂SnCl₆(111) on I4₁/amd CaCrO₄(100)", "family": "junctions of semiconductors and insulators", "design": {"substrate": "CaCrO4", "film": "Rb2SnCl6", "fit": 1}, "method": "One abrupt interface between two stoichiometric slabs in vacuum, at 0 K, with the film strained to the substrate. Indices are on the axes of each space group's standard setting. Each crystal was relaxed beforehand in r²SCAN+rVV10 in VASP. The learned potential PET-MAD ranked its faces and endings, and with D3 chose the arrangement, and but for magnetic metals and some other magnets set the film's thinning and inner displacements and each slab's far face, which DFT holds as they are. r²SCAN+rVV10 in our DFT code (PAW, 480 eV, dipole correction) relaxed up to 6 Å on each side of the interface, and the same atoms of each slab alone, for up to three pairs of endings. The values are those of the pair with the highest work of separation less the cost of its two cuts, which is the potential's less what the bare slabs gain in DFT. Band edges are those of the unstrained bulk crystals in HSE06, plus any spin–orbit shift from r²SCAN in VASP, lined up by the atoms' potentials in each slab's middle, and followed to the interface along any field there.", "check_against_measurements": {"summary": "The valence offsets were compared with published measurements on 103 pairs, whatever face was measured, and the conduction offsets on 40, many of them derived from measured gaps. They were 0.91 and 0.93 eV off (root mean square). Half of the valence offsets were within 0.38 eV, but 19 missed by over 1 eV, and the worst by 3.9 eV. Sorted afterwards, those with a face that is said to be made neutral by a partly filled plane, or with a warning of a field, did no better than predicting no change, and those with a gap of over 6 eV were about 1.2 eV off. The work and the dipole are unchecked. About a fifth of the library was added after this comparison: most of its magnets, ordered alloys and semimetals, every crystal of over 24 atoms, and those with Pr, Nd or a noble gas.", "properties": {"valence offset": {"bar": "missed, with a mean error in a change of 0.92 eV, against a bar of 0.35 and 1.76 for predicting no change", "least_change_taken_as_resolved": "0.95 eV"}, "conduction offset": {"bar": "missed, with a mean error in a change of 0.70 eV, against a bar of 0.35 and 1.42 for predicting no change", "least_change_taken_as_resolved": "0.95 eV"}}}, "known_limit": "Our DFT code often warns that a k-mesh, which is shifted off Γ, lacks the crystal's symmetry. For 107 bulk crystals with that warning, the HSE06 gaps were within 0.1 eV of VASP's. Its effect on the slabs is untested.", "warnings": ["Nothing tests how far the two crystals would react in time, or whether this interface could be grown. Other faces, endings or oxygen contents can give very different values."], "substrate": {"formula": "CaCrO4", "space_group": "I4_1/amd", "lattice_lengths_A": [7.217, 7.217, 6.256], "face": "(100)", "cells_in_the_ending": 1, "outer_planes_before_relaxing": "O₂, Ca₂Cr₂O₄ at 1.3 Å, O₂ at 2.6 Å", "on_the_relaxed_bare_face": "each element's outermost atom lies at a depth of 0.0 Å for O, 1.2 Å for Cr and 1.3 Å for Ca", "hse06_gap_eV": 3.56, "r2scan_rvv10_gap_without_spin_orbit_coupling_eV": 2.47, "spin_orbit_coupling_included": false, "bare_ionisation_energy_eV": 8.56, "bare_electron_affinity_eV": 5.0}, "film": {"formula": "Rb2SnCl6", "space_group": "Fm-3m", "lattice_lengths_A": [10.023, 10.023, 10.023], "face": "(111)", "cells_in_the_ending": 1, "outer_planes_before_relaxing": "RbCl₃, Sn at 1.4 Å, RbCl₃ at 2.9 Å", "on_the_relaxed_bare_face": "each element's outermost atom lies at a depth of 0.0 Å for Cl, 0.2 Å for Rb and 1.4 Å for Sn", "note": "The lattice lengths are the unstrained crystal's, and the bare levels the strained film's.", "hse06_gap_eV": 3.78, "r2scan_rvv10_gap_without_spin_orbit_coupling_eV": 2.93, "spin_orbit_coupling_included": true, "bare_ionisation_energy_eV": 7.76, "bare_electron_affinity_eV": 3.98}, "fit": "2 cells of Rb₂SnCl₆(111) on 2 of CaCrO₄(100), with [10-1] along [010], in 90.3 Å² and 192 atoms; the film is strained by +1.9% and +1.8% in the plane and −0.8% along its normal", "values": {"valence_offset_eV": 0.13, "conduction_offset_eV": 0.34, "work_of_separation_J_per_m2": 0.41, "shortest_distance_across_A": 2.79, "interface_dipole_eV": -0.68, "alignment": "between types I and II, as the two valence edges are nearly level"}, "standard_errors": {}, "definitions": {"valence_offset_eV": "The film's valence edge less the substrate's.", "conduction_offset_eV": "The film's conduction edge less the substrate's.", "work_of_separation_J_per_m2": "The energy to part the interface into two relaxed slabs, with the film still strained.", "shortest_distance_across_A": "The shortest distance between an atom of the substrate and one of the film.", "interface_dipole_eV": "How far joining raises the film's levels against the substrate's, from where a common vacuum level puts them."}, "search": ["the learned potential PET-MAD, with D3's dispersion, relaxed 32 placings, and has a work of separation of 0.41 J/m² for this one", "CaCrO₄ ends, before relaxing and in one cell of its face, in O₂, Ca₂Cr₂O₄ at 1.3 Å, O₂ at 2.6 Å", "Rb₂SnCl₆ ends, before relaxing and in one cell of its face, in RbCl₃, Sn at 1.4 Å, RbCl₃ at 2.9 Å"], "other_endings": [], "bonding": "shortest distance across 2.79 Å (Rb–O, the film's atom first); contacts within 1.17 times their covalent radii and 0.7 Å of both atoms' shortest: Rb–O 4.4 per nm² at 2.79–2.81 Å, Cl–Ca 4.4 per nm² at 3.21–3.25 Å", "structure": {"cell_A": [[0.0, 7.217, 0.0], [-12.512, 0.0, 0.0], [0.0, 0.0, 53.76]], "symbols": "O O Ca Ca Cr Cr O O O O O O O O Ca Ca Cr Cr O O O O O O O O Ca Ca Cr Cr O O O O O O O O Ca Ca Cr Cr O O O O O O O O Ca Ca Cr Cr O O O O O O O O Ca Ca Cr Cr O O O O O O O O Ca Ca Cr Cr O O O O O O O O Ca Ca Cr Cr O O O O O O O O Ca Ca Cr Cr O O O O O O O O Ca Ca Cr Cr O O O O O O Rb Cl Cl Cl Sn Cl Cl Cl Rb Rb Cl Cl Cl Sn Cl Cl Cl Rb Rb Cl Cl Cl Sn Cl Cl Cl Rb Rb Cl Cl Cl Sn Cl Cl Cl Rb Rb Cl Cl Cl Sn Cl Cl Cl Rb Rb Cl Cl Cl Sn Cl Cl Cl Rb Rb Cl Cl Cl Sn Cl Cl Cl Rb Rb Cl Cl Cl Sn Cl Cl Cl Rb", "substrate_atoms": 120, "positions_from_the_learned_potential_A": [[-4.13, 7.2, 7.39], [-3.68, 3.6, 7.39], [-1.62, 3.6, 8.74], [-6.2, 7.21, 8.74], [-3.1, 7.21, 8.62], [-4.72, 3.6, 8.62], [-2.08, 5.91, 8.58], [-5.74, 4.9, 8.57], [-2.08, 1.29, 8.56], [-5.74, 2.3, 8.56], [-3.75, 3.59, 9.96], [-4.07, 7.21, 9.96], [-1.01, 3.6, 10.96], [-0.55, 0.0, 10.96], [-4.68, 7.22, 12.24], [-3.14, 3.61, 12.24], [-6.26, 3.61, 12.26], [-1.56, 7.22, 12.26], [-5.27, 2.31, 12.27], [-2.55, 1.3, 12.27], [-5.27, 4.91, 12.26], [-2.55, 5.91, 12.26], [-0.55, 7.22, 13.56], [-1.01, 3.61, 13.56], [-4.14, 0.0, 14.55], [-3.68, 3.61, 14.55], [-1.56, 3.61, 15.86], [-6.26, 0.0, 15.86], [-3.13, 0.0, 15.86], [-4.69, 3.61, 15.86], [-2.12, 5.91, 15.86], [-5.7, 4.92, 15.86], [-2.12, 1.31, 15.86], [-5.7, 2.3, 15.86], [-3.68, 3.61, 17.17], [-4.14, 0.0, 17.17], [-1.01, 3.61, 18.16], [-0.55, 0.0, 18.16], [-4.69, 0.0, 19.46], [-3.13, 3.6, 19.46], [-6.26, 3.61, 19.45], [-1.56, 7.21, 19.45], [-5.27, 2.31, 19.45], [-2.55, 1.29, 19.46], [-5.27, 4.91, 19.44], [-2.55, 5.91, 19.43], [-0.56, 7.19, 20.76], [-1.0, 3.61, 20.76], [-4.09, 7.14, 21.73], [-3.74, 3.65, 21.72], [-1.59, 3.63, 23.04], [-6.23, 7.19, 23.03], [-3.11, 0.03, 23.04], [-4.71, 3.58, 23.04], [-2.12, 5.94, 23.2], [-5.71, 4.9, 23.17], [-2.09, 1.32, 22.98], [-5.74, 2.3, 23.03], [-3.68, 3.48, 24.28], [-4.14, 0.16, 24.28], [-10.39, 7.2, 7.39], [-9.94, 3.6, 7.39], [-7.87, 3.6, 8.74], [-12.46, 7.21, 8.74], [-9.36, 7.21, 8.62], [-10.97, 3.6, 8.62], [-8.34, 5.91, 8.58], [-12.0, 4.9, 8.57], [-8.34, 1.29, 8.56], [-11.99, 2.3, 8.56], [-10.01, 3.59, 9.96], [-10.32, 7.21, 9.96], [-7.26, 3.6, 10.96], [-6.81, 0.0, 10.96], [-10.93, 7.22, 12.24], [-9.4, 3.61, 12.24], [-0.01, 3.61, 12.26], [-7.81, 7.22, 12.26], [-11.52, 2.31, 12.27], [-8.81, 1.3, 12.27], [-11.52, 4.91, 12.26], [-8.8, 5.91, 12.26], [-6.81, 7.22, 13.56], [-7.27, 3.61, 13.56], [-10.39, 0.0, 14.55], [-9.94, 3.61, 14.55], [-7.82, 3.61, 15.86], [0.0, 0.0, 15.86], [-9.38, 0.0, 15.86], [-10.95, 3.61, 15.86], [-8.37, 5.91, 15.86], [-11.96, 4.92, 15.86], [-8.37, 1.31, 15.86], [-11.96, 2.3, 15.86], [-9.94, 3.61, 17.17], [-10.39, 0.0, 17.17], [-7.27, 3.61, 18.16], [-6.81, 0.0, 18.16], [-10.94, 0.0, 19.46], [-9.39, 3.61, 19.46], [-0.01, 3.61, 19.45], [-7.81, 0.01, 19.45], [-11.53, 2.31, 19.45], [-8.81, 1.31, 19.43], [-11.52, 4.91, 19.45], [-8.81, 5.92, 19.45], [-6.82, 0.02, 20.76], [-7.26, 3.62, 20.76], [-10.35, 0.07, 21.73], [-9.99, 3.59, 21.73], [-7.85, 3.61, 23.03], [-12.49, 0.04, 23.03], [-9.37, 7.2, 23.04], [-10.97, 3.65, 23.05], [-8.34, 5.91, 22.99], [-12.0, 4.93, 23.04], [-8.37, 1.3, 23.19], [-11.96, 2.33, 23.16], [-9.94, 3.75, 24.29], [-10.4, 7.08, 24.28], [-2.12, 5.42, 46.15], [-5.27, 3.68, 46.37], [-2.05, 1.82, 46.37], [-5.28, 7.18, 46.37], [-6.29, 5.42, 45.01], [-1.03, 3.53, 43.56], [-4.3, 5.42, 43.55], [-1.02, 0.09, 43.56], [-4.2, 1.81, 43.52], [-6.29, 5.42, 40.64], [-3.2, 0.08, 40.62], [-6.21, 1.82, 40.62], [-3.2, 3.55, 40.62], [-4.2, 1.82, 39.22], [-5.21, 3.55, 37.82], [-2.19, 1.81, 37.81], [-5.2, 0.08, 37.82], [-2.12, 5.42, 37.8], [-4.2, 1.82, 34.9], [-1.11, 3.69, 34.88], [-4.12, 5.43, 34.88], [-1.11, 7.16, 34.88], [-2.12, 5.42, 33.48], [-3.12, 7.16, 32.08], [-0.11, 5.42, 32.08], [-3.12, 3.69, 32.08], [-6.29, 5.42, 32.06], [-2.08, 5.42, 29.2], [-5.4, 3.7, 29.21], [-2.04, 1.78, 28.96], [-5.39, 7.19, 29.17], [-6.21, 5.43, 27.67], [-0.89, 3.58, 26.2], [-4.07, 5.39, 26.59], [-0.85, 0.1, 26.12], [-4.2, 1.85, 26.51], [-8.38, 1.81, 46.15], [-11.53, 0.07, 46.37], [-8.31, 5.42, 46.37], [-11.54, 3.57, 46.37], [-0.03, 1.82, 45.01], [-7.29, 7.14, 43.56], [-10.56, 1.81, 43.55], [-7.28, 3.7, 43.56], [-10.46, 5.42, 43.52], [-0.03, 1.82, 40.64], [-9.45, 3.69, 40.62], [-12.46, 5.43, 40.62], [-9.45, 7.16, 40.62], [-10.46, 5.42, 39.22], [-11.46, 7.16, 37.82], [-8.45, 5.42, 37.81], [-11.46, 3.69, 37.82], [-8.37, 1.81, 37.8], [-10.46, 5.42, 34.9], [-7.37, 0.08, 34.88], [-10.38, 1.82, 34.88], [-7.37, 3.55, 34.88], [-8.37, 1.82, 33.48], [-9.38, 3.55, 32.08], [-6.36, 1.81, 32.08], [-9.37, 0.08, 32.08], [-0.03, 1.81, 32.06], [-8.34, 1.83, 29.2], [-11.65, 0.06, 29.18], [-8.3, 5.46, 28.97], [-11.66, 3.55, 29.2], [-12.47, 1.81, 27.66], [-7.1, 7.14, 26.12], [-10.32, 1.84, 26.59], [-7.16, 3.65, 26.21], [-10.44, 5.4, 26.51]], "relaxed_positions_A": [[-4.13, 7.2, 7.39], [-3.68, 3.6, 7.39], [-1.62, 3.6, 8.74], [-6.2, 7.21, 8.74], [-3.1, 7.21, 8.62], [-4.72, 3.6, 8.62], [-2.08, 5.91, 8.58], [-5.74, 4.9, 8.57], [-2.08, 1.29, 8.56], [-5.74, 2.3, 8.56], [-3.75, 3.59, 9.96], [-4.07, 7.21, 9.96], [-1.01, 3.6, 10.96], [-0.55, 0.0, 10.96], [-4.68, 7.22, 12.24], [-3.14, 3.61, 12.24], [-6.26, 3.61, 12.26], [-1.56, 7.22, 12.26], [-5.27, 2.31, 12.27], [-2.55, 1.3, 12.27], [-5.27, 4.91, 12.26], [-2.55, 5.91, 12.26], [-0.55, 7.22, 13.56], [-1.01, 3.61, 13.56], [-4.14, 0.0, 14.55], [-3.68, 3.61, 14.55], [-1.56, 3.61, 15.86], [-6.26, 0.0, 15.86], [-3.13, 0.0, 15.86], [-4.69, 3.61, 15.86], [-2.12, 5.91, 15.86], [-5.7, 4.92, 15.86], [-2.12, 1.31, 15.86], [-5.7, 2.3, 15.86], [-3.68, 3.61, 17.17], [-4.14, 0.0, 17.17], [-1.01, 3.61, 18.16], [-0.55, 0.0, 18.16], [-4.69, 0.0, 19.46], [-3.13, 3.6, 19.46], [-6.26, 3.61, 19.45], [-1.56, 7.21, 19.45], [-5.27, 2.31, 19.45], [-2.55, 1.29, 19.46], [-5.27, 4.91, 19.44], [-2.55, 5.91, 19.43], [-0.56, 7.19, 20.76], [-1.0, 3.61, 20.76], [-4.09, 7.14, 21.73], [-3.74, 3.65, 21.72], [-1.59, 3.63, 23.04], [-6.23, 7.19, 23.03], [-3.11, 0.03, 23.04], [-4.71, 3.58, 23.04], [-2.12, 5.94, 23.2], [-5.71, 4.9, 23.17], [-2.09, 1.32, 22.98], [-5.74, 2.3, 23.03], [-3.68, 3.48, 24.28], [-4.14, 0.16, 24.28], [-10.39, 7.2, 7.39], [-9.94, 3.6, 7.39], [-7.87, 3.6, 8.74], [-12.46, 7.21, 8.74], [-9.36, 7.21, 8.62], [-10.97, 3.6, 8.62], [-8.34, 5.91, 8.58], [-12.0, 4.9, 8.57], [-8.34, 1.29, 8.56], [-11.99, 2.3, 8.56], [-10.01, 3.59, 9.96], [-10.32, 7.21, 9.96], [-7.26, 3.6, 10.96], [-6.81, 0.0, 10.96], [-10.93, 7.22, 12.24], [-9.4, 3.61, 12.24], [-0.01, 3.61, 12.26], [-7.81, 7.22, 12.26], [-11.52, 2.31, 12.27], [-8.81, 1.3, 12.27], [-11.52, 4.91, 12.26], [-8.8, 5.91, 12.26], [-6.81, 7.22, 13.56], [-7.27, 3.61, 13.56], [-10.39, 0.0, 14.55], [-9.94, 3.61, 14.55], [-7.82, 3.61, 15.86], [0.0, 0.0, 15.86], [-9.38, 0.0, 15.86], [-10.95, 3.61, 15.86], [-8.37, 5.91, 15.86], [-11.96, 4.92, 15.86], [-8.37, 1.31, 15.86], [-11.96, 2.3, 15.86], [-9.94, 3.61, 17.17], [-10.39, 0.0, 17.17], [-7.27, 3.61, 18.16], [-6.81, 0.0, 18.16], [-10.94, 0.0, 19.46], [-9.39, 3.61, 19.46], [-0.01, 3.61, 19.45], [-7.81, 0.01, 19.45], [-11.53, 2.31, 19.45], [-8.81, 1.31, 19.43], [-11.52, 4.91, 19.45], [-8.81, 5.92, 19.45], [-6.82, 0.02, 20.76], [-7.26, 3.62, 20.76], [-10.35, 0.07, 21.73], [-9.99, 3.59, 21.73], [-7.85, 3.61, 23.03], [-12.49, 0.04, 23.03], [-9.37, 7.2, 23.04], [-10.97, 3.65, 23.05], [-8.34, 5.91, 22.99], [-12.0, 4.93, 23.04], [-8.37, 1.3, 23.19], [-11.96, 2.33, 23.16], [-9.94, 3.75, 24.29], [-10.4, 7.08, 24.28], [-2.12, 5.42, 46.15], [-5.27, 3.68, 46.37], [-2.05, 1.82, 46.37], [-5.28, 7.18, 46.37], [-6.29, 5.42, 45.01], [-1.03, 3.53, 43.56], [-4.3, 5.42, 43.55], [-1.02, 0.09, 43.56], [-4.2, 1.81, 43.52], [-6.29, 5.42, 40.64], [-3.2, 0.08, 40.62], [-6.21, 1.82, 40.62], [-3.2, 3.55, 40.62], [-4.2, 1.82, 39.22], [-5.21, 3.55, 37.82], [-2.19, 1.81, 37.81], [-5.2, 0.08, 37.82], [-2.12, 5.42, 37.8], [-4.2, 1.82, 34.9], [-1.11, 3.69, 34.88], [-4.12, 5.43, 34.88], [-1.11, 7.16, 34.88], [-2.12, 5.42, 33.48], [-3.12, 7.16, 32.08], [-0.11, 5.42, 32.08], [-3.12, 3.69, 32.08], [-6.29, 5.42, 32.06], [-2.08, 5.42, 29.2], [-5.4, 3.7, 29.21], [-2.04, 1.78, 28.96], [-5.39, 7.19, 29.17], [-6.21, 5.43, 27.67], [-0.89, 3.58, 26.2], [-4.07, 5.39, 26.59], [-0.85, 0.1, 26.12], [-4.2, 1.85, 26.51], [-8.38, 1.81, 46.15], [-11.53, 0.07, 46.37], [-8.31, 5.42, 46.37], [-11.54, 3.57, 46.37], [-0.03, 1.82, 45.01], [-7.29, 7.14, 43.56], [-10.56, 1.81, 43.55], [-7.28, 3.7, 43.56], [-10.46, 5.42, 43.52], [-0.03, 1.82, 40.64], [-9.45, 3.69, 40.62], [-12.46, 5.43, 40.62], [-9.45, 7.16, 40.62], [-10.46, 5.42, 39.22], [-11.46, 7.16, 37.82], [-8.45, 5.42, 37.81], [-11.46, 3.69, 37.82], [-8.37, 1.81, 37.8], [-10.46, 5.42, 34.9], [-7.37, 0.08, 34.88], [-10.38, 1.82, 34.88], [-7.37, 3.55, 34.88], [-8.37, 1.82, 33.48], [-9.38, 3.55, 32.08], [-6.36, 1.81, 32.08], [-9.37, 0.08, 32.08], [-0.03, 1.81, 32.06], [-8.34, 1.83, 29.2], [-11.65, 0.06, 29.18], [-8.3, 5.46, 28.97], [-11.66, 3.55, 29.2], [-12.47, 1.81, 27.66], [-7.1, 7.14, 26.12], [-10.32, 1.84, 26.59], [-7.16, 3.65, 26.21], [-10.44, 5.4, 26.51]], "largest_force_eV_per_A": 0.077}, "run_times": ["structure search with the learned potential PET-MAD and D3 (192 atoms): 573 s on 16 vCPUs (AMD EPYC).", "r²SCAN+rVV10 potentials and edges of a bulk crystal in our DFT code, 2 runs (9 to 12 atoms): 6 to 10 s each on 16 vCPUs (AMD EPYC, Intel Xeon).", "HSE06 band edges of a bulk crystal in our DFT code, 2 runs (9 to 12 atoms): 7 to 11 s each on 16 vCPUs (AMD EPYC, Intel Xeon).", "r²SCAN+rVV10 relaxation of a slab in our DFT code, 3 runs (72 to 192 atoms): 103 to 223 s each on 16 vCPUs (Intel Xeon).", "r²SCAN+rVV10 single point of a slab in our DFT code, 3 runs (72 to 192 atoms): 76 to 434 s each on 16 vCPUs (Intel Xeon)."]}